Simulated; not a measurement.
{"formula": "Y2ZnTe4", "space_group": "Pnma", "property": "band gap", "method": {"name": "HSE06, without phonons or spin–orbit coupling, but for the values that name the coupling", "program": "dft", "known_error": "In our tests on 150 semiconductors to which it gave 1 to 4 eV, HSE06 missed the measured gap by 0.3 eV on average, and was up to about 1 eV too narrow in ionic ones."}, "notes": ["The change that spin–orbit coupling makes to the gap is from HSE06 made self-consistent with it.", "HSE06's band edges weren't searched for again with the coupling, so its gap with that may really be narrower.", "In our tests on 16 gaps under 4 eV, HSE06 with the coupling was 0.2 eV narrower than measured on average, and it can be 1 eV narrower in an ionic crystal."], "caution": "The crystal's structure or ground state is in some doubt; see the notes after the results.", "structure": {"cell": {"a": 15.11, "b": 8.724, "c": 7.086}, "sites": [["Y", "4a", 0, 0, 0], ["Y", "4c", 0.2437, 0.25, 0.5037], ["Zn", "4c", 0.4124, 0.25, 0.8951], ["Te", "4c", 0.0762, 0.25, 0.7449], ["Te", "4c", 0.4116, 0.25, 0.2636], ["Te", "8d", 0.1674, 0.5051, 0.2475]], "relaxed_in": "r²SCAN+rVV10", "starting_structure": "a guess, made by putting other elements into another crystal's structure, and relaxing or resizing it with learned potentials"}, "values": {"band_gap_eV": 1.67, "gap_type": "direct", "valence_top_at": "Γ", "conduction_bottom_at": "Γ", "least_direct_gap_eV": 1.67, "band_gap_with_spin_orbit_eV": 1.35, "least_direct_gap_with_spin_orbit_eV": 1.35}, "ground_state": {"method": "r²SCAN+rVV10", "program": "dft", "energy_above_hull_meV_per_atom": 40, "band_gap_eV": 1.28, "band_gap_with_spin_orbit_eV": 0.99, "magnetic_order": "none"}, "notes_on_the_results": {"notes": ["The remaining notes are on the crystal's structure and ground state.", "The ground state's band edges weren't searched for again with spin–orbit coupling, so its gap with that may be too wide."]}, "run_times": {"this_property": ["HSE06 single point with band energies (28 atoms, 8 k-points, bands at 3 k-points): 45 s on 32 vCPUs (Intel Xeon).", "HSE06 single point (28 atoms, 4 k-points): 19 s on 32 vCPUs (Intel Xeon).", "HSE06+SOC single point (28 atoms, 4 k-points): 2.0 min on 32 vCPUs (Intel Xeon).", "Together these used 97 vCPU-minutes."]}}